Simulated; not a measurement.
{"material": "P2₁/m TiS₃(001) on R-3c AlF₃(11-20)", "family": "junctions of semiconductors and insulators", "design": {"substrate": "AlF3", "film": "TiS3", "fit": 1}, "method": "One abrupt interface between two stoichiometric slabs in vacuum, at 0 K, with the film strained to the substrate. Indices are on the axes of each space group's standard setting. Each crystal was relaxed beforehand in r²SCAN+rVV10 in VASP. The learned potential PET-MAD ranked its faces and endings, and with D3 chose the arrangement, and but for magnetic metals and some other magnets set the film's thinning and inner displacements and each slab's far face, which DFT holds as they are. r²SCAN+rVV10 in our DFT code (PAW, 480 eV, dipole correction) relaxed up to 6 Å on each side of the interface, and the same atoms of each slab alone, for up to three pairs of endings. The values are those of the pair with the highest work of separation less the cost of its two cuts, which is the potential's less what the bare slabs gain in DFT. Band edges are those of the unstrained bulk crystals in HSE06, plus any spin–orbit shift from r²SCAN in VASP, lined up by the atoms' potentials in each slab's middle, and followed to the interface along any field there.", "check_against_measurements": {"summary": "The valence offsets were compared with published measurements on 103 pairs, whatever face was measured, and the conduction offsets on 40, many of them derived from measured gaps. They were 0.91 and 0.93 eV off (root mean square). Half of the valence offsets were within 0.38 eV, but 19 missed by over 1 eV, and the worst by 3.9 eV. Sorted afterwards, those with a face that is said to be made neutral by a partly filled plane, or with a warning of a field, did no better than predicting no change, and those with a gap of over 6 eV were about 1.2 eV off. The work and the dipole are unchecked. About a fifth of the library was added after this comparison: most of its magnets, ordered alloys and semimetals, every crystal of over 24 atoms, and those with Pr, Nd or a noble gas.", "properties": {"valence offset": {"bar": "missed, with a mean error in a change of 0.92 eV, against a bar of 0.35 and 1.76 for predicting no change", "least_change_taken_as_resolved": "0.95 eV"}, "conduction offset": {"bar": "missed, with a mean error in a change of 0.70 eV, against a bar of 0.35 and 1.42 for predicting no change", "least_change_taken_as_resolved": "0.95 eV"}}}, "known_limit": "Our DFT code often warns that a k-mesh, which is shifted off Γ, lacks the crystal's symmetry. For 107 bulk crystals with that warning, the HSE06 gaps were within 0.1 eV of VASP's. Its effect on the slabs is untested.", "warnings": ["Nothing tests how far the two crystals would react in time, or whether this interface could be grown. Other faces, endings or oxygen contents can give very different values."], "substrate": {"formula": "AlF3", "space_group": "R-3c", "lattice_lengths_A": [4.795, 4.795, 12.48], "face": "(11-20)", "cells_in_the_ending": 1, "outer_planes_before_relaxing": "F₂, F at 0.5 Å, Al₂ at 1.0 Å, F at 1.4 Å", "on_the_relaxed_bare_face": "each element's outermost atom lies at a depth of 0.0 Å for F and 1.4 Å for Al", "hse06_gap_eV": 10.75, "r2scan_rvv10_gap_without_spin_orbit_coupling_eV": 9.22, "spin_orbit_coupling_included": false, "bare_ionisation_energy_eV": 13.98, "bare_electron_affinity_eV": 3.23}, "film": {"formula": "TiS3", "space_group": "P2_1/m", "lattice_lengths_A": [4.988, 3.403, 8.81], "face": "(001)", "cells_in_the_ending": 1, "outer_planes_before_relaxing": "S₂, Ti at 1.5 Å, S at 2.4 Å", "on_the_relaxed_bare_face": "each element's outermost atom lies at a depth of 0.0 Å for S and 1.5 Å for Ti", "note": "The lattice lengths are the unstrained crystal's, and the bare levels the strained film's.", "hse06_gap_eV": 1.09, "r2scan_rvv10_gap_without_spin_orbit_coupling_eV": 0.49, "spin_orbit_coupling_included": false, "bare_ionisation_energy_eV": 5.9, "bare_electron_affinity_eV": 4.82}, "fit": "2 cells of TiS₃(001) on 1 of AlF₃(11-20), with [100] along [1-10-1], in 34.5 Å² and 112 atoms; the film is strained by +3.9% and −2.1% in the plane and −0.2% along its normal", "values": {"valence_offset_eV": 7.93, "conduction_offset_eV": -1.73, "work_of_separation_J_per_m2": 0.18, "shortest_distance_across_A": 3.15, "interface_dipole_eV": -0.15, "alignment": "straddling (type I), with the lower conduction edge in TiS₃ and the higher valence edge in TiS₃"}, "standard_errors": {}, "definitions": {"valence_offset_eV": "The film's valence edge less the substrate's.", "conduction_offset_eV": "The film's conduction edge less the substrate's.", "work_of_separation_J_per_m2": "The energy to part the interface into two relaxed slabs, with the film still strained.", "shortest_distance_across_A": "The shortest distance between an atom of the substrate and one of the film.", "interface_dipole_eV": "How far joining raises the film's levels against the substrate's, from where a common vacuum level puts them."}, "search": ["the learned potential PET-MAD, with D3's dispersion, relaxed 32 placings, and has a work of separation of 0.25 J/m² for this one", "AlF₃ ends, before relaxing and in one cell of its face, in F₂, F at 0.5 Å, Al₂ at 1.0 Å, F at 1.4 Å", "TiS₃ ends, before relaxing and in one cell of its face, in S₂, Ti at 1.5 Å, S at 2.4 Å"], "other_endings": [], "bonding": "shortest distance across 3.15 Å (S–F, the film's atom first); contacts within 1.17 times their covalent radii and 0.7 Å of both atoms' shortest: none", "structure": {"cell_A": [[4.997, 0.0, 0.0], [0.395, 6.914, 0.0], [0.0, 0.0, 60.48]], "symbols": "F F F Al Al F F F F F F Al Al F F F F F F Al Al F F F F F F Al Al F F F F F F Al Al F F F F F F Al Al F F F F F F Al Al F F F F F F Al Al F F F S S Ti S S Ti S S S S Ti S S Ti S S S S Ti S S Ti S S S S Ti S S Ti S S S S Ti S S Ti S S S S Ti S S Ti S S", "substrate_atoms": 64, "positions_from_the_learned_potential_A": [[3.23, 2.94, 7.66], [1.61, 0.5, 7.83], [2.83, 5.19, 8.7], [2.45, 0.02, 9.17], [2.73, 3.44, 9.14], [2.65, 1.73, 9.78], [1.18, 3.76, 9.95], [4.42, 6.61, 9.96], [1.86, 6.53, 10.58], [3.77, 3.81, 10.51], [0.11, 1.72, 11.02], [0.22, 3.45, 11.48], [4.97, 0.0, 11.49], [5.29, 5.18, 11.95], [3.48, 0.34, 12.42], [1.71, 3.12, 12.42], [4.19, 3.11, 12.93], [0.99, 0.34, 12.95], [2.8, 5.19, 13.4], [2.5, 0.0, 13.89], [2.7, 3.46, 13.89], [2.6, 1.73, 14.37], [1.21, 3.81, 14.84], [4.38, 6.56, 14.84], [1.88, 6.56, 15.33], [3.71, 3.81, 15.33], [5.1, 1.73, 15.8], [5.19, 3.46, 16.29], [5.0, 0.0, 16.29], [5.29, 5.19, 16.77], [3.52, 0.35, 17.24], [1.68, 3.11, 17.24], [4.18, 3.11, 17.73], [1.02, 0.35, 17.73], [2.8, 5.19, 18.2], [2.5, 0.0, 18.68], [2.7, 3.46, 18.68], [2.6, 1.73, 19.17], [1.21, 3.81, 19.64], [4.38, 6.56, 19.64], [1.88, 6.56, 20.12], [3.71, 3.81, 20.12], [5.1, 1.73, 20.6], [5.19, 3.46, 21.08], [5.0, 0.0, 21.08], [0.3, 5.19, 21.59], [3.49, 0.36, 22.03], [1.71, 3.1, 22.03], [4.22, 3.11, 22.57], [0.97, 0.34, 22.57], [2.8, 5.19, 23.03], [2.47, 0.01, 23.47], [2.72, 3.45, 23.47], [2.59, 1.73, 23.97], [1.24, 3.84, 24.4], [4.34, 6.54, 24.41], [1.93, 6.62, 25.04], [3.65, 3.76, 25.03], [5.09, 1.73, 25.19], [0.24, 3.45, 25.78], [4.95, 0.01, 25.79], [5.29, 5.19, 26.27], [4.23, 0.49, 27.2], [0.99, 2.97, 27.18], [0.72, 3.38, 52.81], [2.75, 3.26, 52.82], [1.84, 5.05, 51.34], [4.34, 5.05, 50.43], [1.74, 3.32, 49.59], [4.23, 3.32, 48.69], [3.31, 5.11, 47.21], [0.34, 4.99, 47.18], [1.87, 3.4, 44.13], [3.9, 3.26, 44.12], [2.98, 5.05, 42.63], [0.48, 5.05, 41.73], [2.87, 3.32, 40.87], [0.38, 3.32, 39.97], [4.45, 5.11, 38.49], [1.48, 4.99, 38.47], [3.01, 3.4, 35.41], [5.03, 3.26, 35.4], [4.12, 5.05, 33.92], [1.62, 5.05, 33.02], [4.01, 3.32, 32.18], [1.52, 3.32, 31.26], [0.59, 5.12, 29.81], [2.62, 4.98, 29.77], [0.92, 6.84, 52.81], [2.95, 6.72, 52.82], [1.64, 1.59, 51.34], [4.14, 1.59, 50.43], [1.94, 6.78, 49.59], [4.43, 6.78, 48.69], [3.11, 1.65, 47.21], [0.14, 1.53, 47.18], [2.07, 6.85, 44.13], [4.09, 6.72, 44.12], [2.78, 1.6, 42.63], [0.28, 1.59, 41.73], [3.07, 6.78, 40.87], [0.57, 6.78, 39.97], [4.25, 1.65, 38.49], [1.28, 1.53, 38.47], [3.2, 6.85, 35.41], [5.23, 6.72, 35.4], [3.92, 1.6, 33.92], [1.43, 1.6, 33.03], [4.21, 6.78, 32.17], [1.72, 6.79, 31.27], [0.37, 1.66, 29.87], [2.39, 1.53, 29.75]], "relaxed_positions_A": [[3.23, 2.94, 7.66], [1.61, 0.5, 7.83], [2.83, 5.19, 8.7], [2.45, 0.02, 9.17], [2.73, 3.44, 9.14], [2.65, 1.73, 9.78], [1.18, 3.76, 9.95], [4.42, 6.61, 9.96], [1.86, 6.53, 10.58], [3.77, 3.81, 10.51], [0.11, 1.72, 11.02], [0.22, 3.45, 11.48], [4.97, 0.0, 11.49], [5.29, 5.18, 11.95], [3.48, 0.34, 12.42], [1.71, 3.12, 12.42], [4.19, 3.11, 12.93], [0.99, 0.34, 12.95], [2.8, 5.19, 13.4], [2.5, 0.0, 13.89], [2.7, 3.46, 13.89], [2.6, 1.73, 14.37], [1.21, 3.81, 14.84], [4.38, 6.56, 14.84], [1.88, 6.56, 15.33], [3.71, 3.81, 15.33], [5.1, 1.73, 15.8], [5.19, 3.46, 16.29], [5.0, 0.0, 16.29], [5.29, 5.19, 16.77], [3.52, 0.35, 17.24], [1.68, 3.11, 17.24], [4.18, 3.11, 17.73], [1.02, 0.35, 17.73], [2.8, 5.19, 18.2], [2.5, 0.0, 18.68], [2.7, 3.46, 18.68], [2.6, 1.73, 19.17], [1.21, 3.81, 19.64], [4.38, 6.56, 19.64], [1.88, 6.56, 20.12], [3.71, 3.81, 20.12], [5.1, 1.73, 20.6], [5.19, 3.46, 21.08], [5.0, 0.0, 21.08], [0.3, 5.19, 21.56], [3.49, 0.35, 22.02], [1.7, 3.11, 22.02], [4.21, 3.12, 22.54], [0.99, 0.34, 22.54], [2.8, 5.19, 23.01], [2.47, 0.01, 23.48], [2.72, 3.45, 23.48], [2.59, 1.73, 23.94], [1.24, 3.84, 24.38], [4.35, 6.54, 24.4], [1.92, 6.62, 25.01], [3.67, 3.75, 25.01], [5.09, 1.73, 25.18], [0.26, 3.44, 25.79], [4.94, 0.01, 25.8], [5.29, 5.18, 26.26], [4.14, 0.51, 27.14], [1.16, 2.95, 27.08], [0.71, 3.38, 52.83], [2.74, 3.26, 52.83], [1.83, 5.05, 51.35], [4.32, 5.05, 50.44], [1.73, 3.32, 49.6], [4.22, 3.32, 48.7], [3.3, 5.11, 47.22], [0.33, 4.99, 47.19], [1.86, 3.4, 44.14], [3.88, 3.26, 44.13], [2.97, 5.05, 42.65], [0.46, 5.05, 41.74], [2.86, 3.32, 40.89], [0.36, 3.32, 39.98], [4.44, 5.11, 38.5], [1.47, 4.99, 38.48], [3.0, 3.4, 35.43], [5.02, 3.26, 35.41], [4.1, 5.05, 33.93], [1.61, 5.05, 33.02], [4.0, 3.33, 32.17], [1.51, 3.32, 31.26], [0.58, 5.13, 29.78], [2.61, 4.97, 29.74], [0.91, 6.84, 52.83], [2.94, 6.72, 52.83], [1.63, 1.59, 51.35], [4.13, 1.59, 50.44], [1.92, 6.78, 49.6], [4.42, 6.78, 48.7], [3.1, 1.65, 47.22], [0.13, 1.53, 47.19], [2.05, 6.85, 44.14], [4.08, 6.72, 44.13], [2.77, 1.59, 42.65], [0.27, 1.59, 41.74], [3.06, 6.78, 40.89], [0.56, 6.78, 39.98], [4.24, 1.65, 38.5], [1.27, 1.53, 38.48], [3.19, 6.85, 35.43], [5.22, 6.72, 35.41], [3.91, 1.59, 33.93], [1.42, 1.6, 33.03], [4.2, 6.78, 32.17], [1.71, 6.78, 31.27], [0.36, 1.68, 29.84], [2.39, 1.52, 29.74]], "largest_force_eV_per_A": 0.043}, "run_times": ["structure search with the learned potential PET-MAD and D3 (112 atoms): 347 s on 16 vCPUs (AMD EPYC).", "r²SCAN+rVV10 potentials and edges of a bulk crystal in our DFT code, 2 runs (8 atoms): 4 to 9 s each on 16 vCPUs (AMD EPYC).", "HSE06 band edges of a bulk crystal in our DFT code, 2 runs (8 atoms): 6 to 10 s each on 16 vCPUs (AMD EPYC, Intel Xeon).", "r²SCAN+rVV10 relaxation of a slab in our DFT code, 3 runs (48 to 112 atoms): 50 to 261 s each on 16 vCPUs (AMD EPYC, Intel Xeon).", "r²SCAN+rVV10 single point of a slab in our DFT code, 3 runs (48 to 112 atoms): 24 to 123 s each on 16 vCPUs (AMD EPYC, Intel Xeon)."]}